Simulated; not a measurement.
{"reaction": "Ru(tmm)(CO)2 + H2S → RuH(tmm)(SH)(CO)2", "what": "Oxidative addition in the gas: the metal inserts into the S–H bond of H2S.", "abbreviations": {"tmm": "trimethylenemethane, C4H6"}, "about": "One reaction of two uncharged molecules in the gas. The first is a precursor for atomic layer or chemical vapour deposition, a fragment of one or the product of its earlier exchanges, and the other a co-reactant, etchant, by-product or radical that it may meet. Such reactions run where doses overlap, and are only analogues of those on a surface. The reaction was listed by rule, so the same pair may react faster in another way, and its molecules may never have been made. Each is taken as a monomer, though some, such as BH3 and many of Al's, dimerise. Formulas show which atoms are joined, and no multiple bonds.", "method": {"program": "PySCF 2.15.1, in Gaussian basis sets with density fitting. Elements beyond Kr have scalar-relativistic core potentials, and lighter ones no relativity.", "search": "The learned potential OrbMol-v2 searched each molecule's shapes, conformers and spins. It sought the path from random guesses with the bonds half made, and by drawing the free molecules together, and followed each saddle down on both sides. Isomers of one complex are taken to interconvert freely.", "structures": "The lowest few forms of each molecule and the lowest path's saddles were relaxed in ωB97X-D3(BJ), in def2-TZVP with def2-SVP on C and H. So were that path's intermediates, and the reactants' complex and the deepest one where the potential binds them by over 34 kJ/mol, in one whole spin. That functional also gave the harmonic vibrations (by finite differences), the dipoles, the Mayer bond orders and the Hirshfeld charges, whose free atoms are spherical, spin-restricted Hartree–Fock ones.", "energies": "Single points on those structures in def2-TZVPD, with no counterpoise correction. ωB97M-V is the main method, and each molecule has the spin that is lowest in it. Open shells are unrestricted, and so is a singlet saddle, pair's complex or molecule with a partly filled d shell, where ωB97X-D3(BJ) finds that lower. Those states were tested for stability only in that functional, from which the others start. The d⁰ molecules of Cr, Ru and Os were tested too, unless a doubt says otherwise, but are taken as open shells only where all four functionals prefer that by 8 kJ/mol or more, since exact exchange favours it. Other singlet molecules are restricted and untested. r²SCAN has no exact exchange, and usually puts barriers too low. Spin–orbit coupling is left out, but for the levels of free O, OH and halogen atoms, which are from separate first-order PBE0 runs in our DFT code.", "thermal_terms": "Ideal gases at 1 bar, of rigid rotors with unscaled harmonic vibrations, each in one conformer. The entropy of modes under about 100 cm⁻¹ is damped by Grimme's formula. All the methods share these terms.", "rates": "Transition-state theory from the free reactants over each saddle, with Eckart's tunnelling. That is in series with their meeting, as hard spheres 5 Å across, and with the products' parting, by detailed balance with such a meeting (or for a single product, with its falling apart at kT/h). They're forward rates, in the limit of high pressure, with any complex in a steady state. An error of 10 kJ/mol changes one eightfold at 300 °C. The shared entropies' error can be tenfold too, and isn't in the spread."}, "known_errors": ["Against measurements on small molecules, ωB97M-V missed three of our five marks. Its reaction enthalpies are off by 7 kJ/mol on average (8%) in 27 cases with no transition metal, which passed, and by 20 (24%) in 14 with one, which missed. Its 16 rates of abstraction are off threefold on average, which passed. Its 12 other rates are off twentyfold, and their changes between like cases by 106%, which missed. The worst are its only two of transition metals: Ti(NMe2)4 with NH3 is ten million times too slow, for no known reason, and Fe(CO)4 with H2, which changes spin, 20,000 times too fast. Its 20 activation energies are off by 7 kJ/mol (42%), which missed. In that order CCSD(T), which lacks that Ti case, is off by 6%, 16%, elevenfold, eightfold and 21%. Four more cases have no calculated rate. Nearly all the rates are of silanes and germanes, and none is of Mo, W, Ru, Rh or Ir, nor of an exchange between centres, a silylation, an addition to an oxo or a transfer of O.", "In 47 random cases with a rate, most of them small, a separate search from other random starts gave one over ten times higher in 1 (2%), by 300,000 times, and over ten times lower in 2.", "DFT refines only the potential's lowest saddle for a stage, unless that fails. "], "molecules": {"Ru(tmm)(CO)2": {"spin": "singlet", "charges_e": ["Ru +0.34"], "dipole_D": 1.52, "symmetry_number": 1}, "H2S": {"spin": "singlet", "reacting_bonds": ["S–H 1.34 Å, order 0.99"], "charges_e": ["S -0.13"], "dipole_D": 1.16, "symmetry_number": 2}, "RuH(tmm)(SH)(CO)2": {"spin": "triplet", "reacting_bonds": ["Ru–S 2.30 Å, order 1.11", "Ru–H 1.59 Å, order 0.84"], "charges_e": ["Ru +0.27"], "dipole_D": 3.39, "symmetry_number": 1}}, "the_parted_bond_in_the_product": "S–H 3.09 Å, order 0.00", "reaction_enthalpy_at_298_K_kJ_mol": {"ωB97M-V": 79.0, "PW6B95-D3(BJ)": 84.5, "PBE0-D3(BJ)": 66.3, "r²SCAN-D4": 49.0, "range": "35.5 kJ/mol, 51% of their mean size", "signs": "agree"}, "of_which_zero_point_kJ_mol": -2.5, "reaction_entropy_at_298_K_J_mol_K": -126.4, "ωB97M-V_reaction_free_energy_at_1_bar_kJ_mol": {"100 °C": 126.5, "200 °C": 139.2, "300 °C": 151.5, "400 °C": 163.6}, "paths": [{"whole_spin": "singlet", "tries": 280, "path": "None was found, which doesn't show that the reaction is slow.", "lowest_complexes_found": [{"what": "the reactants' complex", "enthalpy_over_the_free_reactants_at_298_K_kJ_mol": {"ωB97M-V": -106.0, "PW6B95-D3(BJ)": -100.0, "PBE0-D3(BJ)": -111.6, "r²SCAN-D4": -108.8, "range": "11.6 kJ/mol, 11% of their mean size", "signs": "agree"}, "entropy_at_298_K_J_mol_K": -150.3, "parting": ["S–H 1.34 Å, order 0.95"], "forming": ["Ru–S 2.38 Å, order 0.59", "Ru–H 3.09 Å, order 0.00"], "charge_on_the_first_reactants_atoms_e": -0.19}]}, {"whole_spin": "triplet", "tries": 160, "path": "The lowest found. A lower one may exist.", "stages": [{"saddle_between": "the reactants' complex and the product, by descents on the potential, whose saddle is like this one", "imaginary_mode_cm-1": "617i", "enthalpy_over_the_free_reactants_at_298_K_kJ_mol": {"ωB97M-V": 126.7, "PW6B95-D3(BJ)": 126.0, "PBE0-D3(BJ)": 102.9, "r²SCAN-D4": 87.9, "range": "38.8 kJ/mol, 35% of their mean size", "signs": "agree"}, "of_which_zero_point_kJ_mol": -9.4, "entropy_at_298_K_J_mol_K": -130.7, "parting": ["S–H 1.70 Å, order 0.44"], "forming": ["Ru–S 2.38 Å, order 0.70", "Ru–H 1.70 Å, order 0.48"], "charge_on_the_first_reactants_atoms_e": 0.02, "spin_on_them": 1.57, "structure_Å": "Ru 0.00 0.00 0.00; C 1.02 -1.12 -2.82; H 0.31 -1.81 -3.29; H 2.08 -1.38 -2.82; C 0.56 0.07 -2.17; C -0.84 0.34 -2.08; H -1.18 1.38 -1.94; H -1.55 -0.34 -2.54; C 1.44 0.90 -1.37; H 1.26 1.98 -1.38; H 2.50 0.63 -1.36; C 0.92 -1.63 0.18; O 1.51 -2.60 0.35; C -1.59 -0.70 0.81; O -2.55 -1.11 1.27; S 0.04 2.06 1.17; H -0.83 1.87 2.18; H 0.75 0.54 1.43"}]}], "rates": {"whole_spin": "triplet", "°C": [100, 200, 300, 400], "log10_rate_constant_cm3_per_molecule_and_s": {"ωB97M-V": [-30.9, -27.0, -24.4, -22.5], "PW6B95-D3(BJ)": [-30.8, -26.9, -24.3, -22.5], "PBE0-D3(BJ)": [-27.6, -24.4, -22.2, -20.7], "r²SCAN-D4": [-25.5, -22.7, -20.8, -19.5], "range": [5.4, 4.3, 3.6, 3.0]}, "ωB97M-V_log10_chance_per_collision": [-21.5, -17.7, -15.1, -13.3], "ωB97M-V_limited_at_300_°C_by": "a saddle", "ωB97M-V_tunnelling_factor_at_the_highest_saddle": [1.3, 1.2, 1.1, 1.1]}, "doubts": ["A single product has to lose its energy in collisions, so at a reactor's low pressure the rate can be far lower, or the product may fall apart in another way.", "The singlet path has no rate, and may lie lower, so the real rate may be far higher than the one given.", "Some of these results are doubtful; see the notes after them."], "notes_on_the_results": {"doubts": ["In ωB97X-D3(BJ) RuH(tmm)(SH)(CO)2 has a singlet form at least 224 kJ/mol lower, in which a new C–H bond has formed and a ligand has left the Ru, so it may not last.", "The rate is the triplet path's, which the reactants in their lowest spins can reach only by a change of spin. That crossing wasn't calculated, and can make it far slower."]}, "run_times": ["search over shapes, conformers and spins, with the learned potential OrbMol-v2, 3 runs (3 to 18 atoms): 6 to 130 s each on 4 vCPUs (AMD EPYC, Intel Xeon).", "ωB97X-D3(BJ) relaxations and vibrations, and single points in four functionals, in PySCF, 2 runs (15 to 18 atoms): 1,134 to 6,498 s each on 8 vCPUs (AMD EPYC).", "ωB97X-D3(BJ) relaxations and vibrations, and single points in four functionals, in PySCF (3 atoms): 7 s on 4 vCPUs (Intel Xeon).", "search for a reaction's path, with the learned potential OrbMol-v2, 4 runs (18 atoms): 393 to 1,491 s each on 16 vCPUs (AMD EPYC, Intel Xeon).", "ωB97X-D3(BJ) relaxation of a complex, its vibrations, and single points in four functionals, in PySCF (18 atoms): 2,226 s on 8 vCPUs (Intel Xeon).", "ωB97X-D3(BJ) saddle search and vibrations, and single points in four functionals, in PySCF (18 atoms): 2,008 s on 8 vCPUs (AMD EPYC)."]}